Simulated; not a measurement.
{"material": "Im-3m Nb(110) on Ia-3 Gd₂O₃(110)", "family": "metals on semiconductors and insulators", "design": {"substrate": "Gd2O3", "film": "Nb", "fit": 1}, "method": "One abrupt interface between two stoichiometric slabs in vacuum, at 0 K, with the film strained to the substrate. Indices are on the axes of each space group's standard setting. Each crystal was relaxed beforehand in r²SCAN+rVV10 in VASP. The learned potential PET-MAD ranked its faces and endings, and with D3 chose the arrangement, and but for magnetic metals and some other magnets set the film's thinning and inner displacements and each slab's far face, which DFT holds as they are. r²SCAN+rVV10 in our DFT code (PAW, 480 eV, dipole correction) relaxed up to 6 Å on each side of the interface, and the same atoms of each slab alone, for up to three pairs of endings. The values are those of the pair with the highest work of separation less the cost of its two cuts, which is the potential's less what the bare slabs gain in DFT. Band edges are those of the unstrained bulk crystals in HSE06, plus any spin–orbit shift from r²SCAN in VASP, lined up by the atoms' potentials in each slab's middle, and followed to the interface along any field there.", "check_against_measurements": {"summary": "The barriers were compared with published measurements on 249 pairs, whatever face was measured and with a pair's two barriers related by its measured gap, and were 0.45 eV off for electrons and 0.53 for holes (root mean square), with the largest misses on wide gaps. Their differences between two substrates under one metal beat predicting none, though for electrons only narrowly without the gaps of over 5 eV, but those between two metals on one substrate didn't: they were 0.44 eV off against 0.38, though 70% of those measured at 0.2 eV or more had the right sign. The works were compared with those of 62 pairs, mostly from liquid drops on ceramics or glass and then raised by 28% (the median by which the solid metals' calculated surface energies exceed their liquids' measured surface tensions), and were 0.76 J/m² too high on average, most of all on nitrides, SiC and diamond, and their differences were worse than predicting none (1.04 against 0.54 J/m²). The dipole is unchecked. Where two metals' barriers were calculated to differ by 0.65 eV or more, the measured difference was typically a third of that, so a ranking of metals is the calculation's, and may not hold in real contacts. The 25 electron barriers that were calculated at 0.6 eV or less, with 1.5 eV or more for holes, were 0.5 eV too low on average. About a fifth of the library was added after this comparison: most of its magnets, ordered alloys and semimetals, every crystal of over 24 atoms, and those with Pr, Nd or a noble gas. Eleven electron barriers with those metals, seven of them Cr's, were then 0.77 eV off, or 0.43 without Cr on BN, which was 2.2 eV too low. Three more were stopped unfinished.", "properties": {"electron barrier": {"bar": "missed, with an error in a change of substrate of 0.63 eV, against a bar of 0.40 and 1.31 for predicting no change", "least_change_taken_as_resolved": "0.65 eV"}, "hole barrier": {"bar": "missed, with an error in a change of substrate of 0.80 eV, against a bar of 0.40 and 1.71 for predicting no change", "least_change_taken_as_resolved": "0.8 eV"}}, "failed": {"a barrier's change between two metals on one substrate": "an error of 0.44 eV, against a bar of 0.40 and 0.38 for predicting no change", "work of separation": "an error in a change of 1.04 J/m², against a bar of 0.45 and 0.54 for predicting no change"}}, "known_limit": "Against measurements of liquid metals on crystals with a gap, this method's works of separation did worse than predicting no change. They are those of ideal, clean faces, and can be many times the measured ones, above all on diamond, SiC and nitrides. Where our DFT code holds a lanthanide's 4f shell in the core, it uses pslibrary's PAW files with an added f projector. That projector was set by agreement with VASP, so a repeat in VASP isn't wholly independent.", "warnings": ["The 4f electrons of Gd are held in the core, as for a trivalent atom, by pslibrary's PAW files with an added f projector that was set by agreement with VASP.", "Only those faces of Gd₂O₃ that have small cells were tried, so it may have one of lower energy.", "Nothing tests how far the two crystals would react in time, or whether this interface could be grown. Other faces, endings or oxygen contents can give very different values."], "substrate": {"formula": "Gd2O3", "space_group": "Ia-3", "lattice_lengths_A": [10.717, 10.717, 10.717], "face": "(110)", "cells_in_the_ending": 1, "outer_planes_before_relaxing": "GdO₃, Gd₃O₂ at 0.4 Å, O at 0.6 Å, Gd₃O₃ at 2.1 Å", "on_the_relaxed_bare_face": "each element's outermost atom lies at a depth of 0.0 Å for O and 0.2 Å for Gd", "hse06_gap_eV": 5.39, "r2scan_rvv10_gap_without_spin_orbit_coupling_eV": 4.34, "spin_orbit_coupling_included": true, "bare_ionisation_energy_eV": 5.9, "bare_electron_affinity_eV": 0.5}, "film": {"formula": "Nb", "space_group": "Im-3m", "lattice_lengths_A": [3.294, 3.294, 3.294], "face": "(110)", "cells_in_the_ending": 1, "outer_planes_before_relaxing": "Nb, Nb at 2.3 Å", "note": "The lattice lengths are the unstrained crystal's, and the bare levels the strained film's.", "bare_work_function_eV": 4.76}, "fit": "22 cells of Nb(110) on 2 of Gd₂O₃(110), with [1-13] along [001], in 162.4 Å² and 310 atoms; the film is strained by −1.9% and −1.9% in the plane and +3.2% along its normal", "values": {"electron_barrier_eV": 1.14, "hole_barrier_eV": 4.25, "work_of_separation_J_per_m2": 1.56, "shortest_distance_across_A": 2.02, "interface_dipole_eV": 3.11}, "standard_errors": {"work_of_separation_J_per_m2": 0.04, "electron_barrier_eV": 0.06, "hole_barrier_eV": 0.06, "interface_dipole_eV": 0.17, "shortest_distance_across_A": 0.04}, "definitions": {"electron_barrier_eV": "The substrate's conduction edge less the Fermi level.", "hole_barrier_eV": "The Fermi level less the substrate's valence edge.", "work_of_separation_J_per_m2": "The energy to part the interface into two relaxed slabs, with the film still strained.", "shortest_distance_across_A": "The shortest distance between an atom of the substrate and one of the film.", "interface_dipole_eV": "How far joining raises the film's levels against the substrate's, from where a common vacuum level puts them.", "standard_errors": "Rough allowances for tied endings, a field in a slab, charge in r²SCAN's bands or a semimetal's gap on the k-mesh. They aren't statistical, and leave out the method's own error."}, "search": ["the learned potential PET-MAD, with D3's dispersion, relaxed 32 placings of 2 pairs of endings, and has a work of separation of 1.71 J/m² for this one", "Gd₂O₃ ends, before relaxing and in one cell of its face, in GdO₃, Gd₃O₂ at 0.4 Å, O at 0.6 Å, Gd₃O₃ at 2.1 Å", "the potential has no spin, and was given Y in place of Gd"], "other_endings": ["in the same DFT with Gd₂O₃ ending in Gd₃O₃, GdO₃ at 0.4 Å, GdO₃ at 1.9 Å, Gd₃O₂ at 2.2 Å, which ranks 0.08 J/m² behind: electron barrier 1.02 eV, hole barrier 4.38 eV, dipole +3.45 eV and work of separation 1.48 J/m², with a bare ionisation energy of 5.69 eV for Gd₂O₃ and Nb–O nearest across (its joined cell's furthest atom, of Nb, moved 0.54 Å)", "another pair of endings ties with the first, in this ranking or in the potential's alone, so its values could have come first"], "bonding": "shortest distance across 2.02 Å (Nb–O, the film's atom first); contacts within 1.17 times their covalent radii and 0.7 Å of both atoms' shortest: Nb–O 6.8 per nm² at 2.02–2.27 Å, Nb–Gd 6.8 per nm² at 2.91–3.38 Å", "structure": {"cell_A": [[6.187, 8.75, 0.0], [-12.375, 8.75, 0.0], [0.0, 0.0, 43.2]], "symbols": "Gd O O O Gd Gd O O O Gd O Gd O O Gd Gd O O Gd O Gd O O O Gd Gd O O O Gd O Gd O O Gd Gd O O Gd O Gd O O O Gd Gd O O O Gd O Gd O O Gd Gd O O Gd O Gd O O O Gd Gd O O O Gd O Gd O O Gd Gd O O Gd O Gd O O O Gd Gd O O O Gd O Gd O O Gd Gd O O Gd O Gd O O O Gd Gd O O O Gd O Gd O O Gd Gd O O Gd O Gd O O O Gd Gd O O O Gd O Gd O O Gd Gd O O Gd O Gd O O O Gd Gd O O O Gd O Gd O O Gd Gd O O Gd O Gd O O O Gd Gd O O O Gd O Gd O O Gd Gd O O Gd O Gd O O O Gd Gd O O O Gd O Gd O O Gd Gd O O Gd O Nb Nb Nb Nb Nb Nb Nb Nb Nb Nb Nb Nb Nb Nb Nb Nb Nb Nb Nb Nb Nb Nb Nb Nb Nb Nb Nb Nb Nb Nb Nb Nb Nb Nb Nb Nb Nb Nb Nb Nb Nb Nb Nb Nb Nb Nb Nb Nb Nb Nb Nb Nb Nb Nb Nb Nb Nb Nb Nb Nb Nb Nb Nb Nb Nb Nb Nb Nb Nb Nb Nb Nb Nb Nb Nb Nb Nb Nb Nb Nb Nb Nb Nb Nb Nb Nb Nb Nb Nb Nb Nb Nb Nb Nb Nb Nb Nb Nb Nb Nb Nb Nb Nb Nb Nb Nb Nb Nb Nb Nb", "substrate_atoms": 200, "positions_from_the_learned_potential_A": [[1.77, 5.19, 7.22], [5.5, 8.12, 7.19], [-7.15, 9.62, 7.15], [-8.4, 13.95, 7.27], [-7.93, 11.72, 7.41], [-1.78, 7.34, 7.42], [-5.81, 12.05, 7.55], [2.1, 3.13, 7.49], [-0.42, 5.6, 7.38], [-4.99, 9.95, 7.57], [-0.76, 8.65, 8.75], [4.45, 6.7, 8.77], [2.08, 6.52, 8.89], [-0.49, 2.3, 9.04], [-1.51, 4.33, 9.0], [-7.76, 8.74, 9.07], [-5.69, 15.15, 9.17], [-8.32, 10.93, 9.41], [-10.67, 10.77, 9.35], [-5.51, 8.86, 9.41], [-1.33, 7.49, 10.77], [-5.69, 12.04, 10.81], [-8.27, 14.42, 10.79], [-0.48, 5.33, 10.9], [1.74, 5.74, 10.99], [-4.46, 10.14, 10.98], [2.07, 3.52, 11.05], [0.83, 7.92, 11.13], [-11.51, 9.54, 11.15], [-7.92, 12.19, 11.21], [3.95, 8.74, 12.5], [-4.83, 13.26, 12.58], [-2.35, 6.8, 12.59], [-8.54, 10.62, 12.72], [-7.73, 15.31, 12.82], [1.55, 2.19, 12.82], [-0.74, 2.5, 12.91], [2.35, 6.32, 13.04], [1.74, 8.61, 13.05], [-7.04, 13.13, 13.14], [-4.45, 9.71, 14.47], [2.24, 3.55, 14.54], [-0.86, 5.19, 14.56], [-11.36, 9.63, 14.64], [-1.74, 7.38, 14.71], [-7.93, 11.76, 14.71], [0.49, 7.81, 14.78], [5.18, 7.49, 14.86], [-6.68, 9.86, 14.88], [1.35, 5.61, 14.95], [-6.93, 13.05, 16.29], [1.35, 2.32, 16.37], [-4.1, 10.89, 16.38], [2.6, 6.7, 16.51], [-7.73, 8.75, 16.6], [-1.55, 4.38, 16.6], [-8.79, 10.8, 16.7], [-2.08, 6.61, 16.83], [-7.54, 15.18, 16.84], [0.74, 4.45, 16.92], [-7.54, 11.89, 18.26], [0.49, 7.64, 18.33], [-11.36, 10.02, 18.35], [-6.68, 9.69, 18.43], [-4.45, 10.12, 18.5], [1.74, 5.74, 18.5], [5.18, 7.87, 18.57], [-5.33, 12.31, 18.65], [-8.43, 13.95, 18.67], [-1.74, 7.79, 18.74], [0.89, 4.39, 20.1], [-7.96, 8.88, 20.07], [-8.55, 11.17, 20.15], [-5.49, 14.96, 20.28], [-10.81, 10.94, 20.31], [4.62, 6.57, 20.32], [2.36, 6.89, 20.51], [-3.82, 10.69, 20.63], [-1.31, 4.27, 20.55], [-10.18, 8.73, 20.66], [1.77, 5.35, 22.05], [5.31, 7.96, 22.16], [-7.09, 9.55, 22.02], [-8.26, 13.97, 22.15], [-7.92, 11.73, 22.24], [-1.73, 7.47, 22.18], [-5.68, 12.09, 22.32], [2.13, 3.14, 22.34], [-0.44, 5.59, 22.38], [-4.91, 9.88, 22.46], [-0.58, 8.85, 23.44], [4.51, 6.68, 23.79], [2.25, 6.68, 24.03], [-0.49, 2.51, 24.18], [-4.48, 12.95, 23.95], [-7.94, 8.47, 23.78], [-5.69, 14.85, 24.16], [-8.4, 10.68, 24.28], [-10.68, 10.63, 24.04], [-5.73, 8.67, 24.38], [-1.32, 13.94, 7.22], [-3.78, 8.12, 7.19], [2.13, 9.62, 7.15], [-5.31, 5.2, 7.27], [1.35, 11.72, 7.41], [-4.88, 16.09, 7.42], [-2.71, 3.3, 7.55], [-1.0, 11.88, 7.49], [-3.51, 14.35, 7.38], [4.29, 9.95, 7.57], [-10.04, 8.65, 8.75], [-4.83, 6.7, 8.77], [-7.2, 6.52, 8.89], [-3.58, 11.05, 9.04], [-4.6, 13.08, 9.0], [1.52, 8.74, 9.07], [-2.59, 6.4, 9.17], [0.96, 10.93, 9.41], [-1.39, 10.77, 9.35], [3.77, 8.86, 9.41], [-4.43, 16.24, 10.77], [-2.6, 3.29, 10.81], [-5.17, 5.67, 10.79], [-3.57, 14.08, 10.9], [-7.54, 5.74, 10.99], [-1.36, 1.39, 10.98], [-1.02, 12.27, 11.05], [-8.45, 7.92, 11.13], [-2.23, 9.54, 11.15], [-4.82, 3.44, 11.21], [-5.33, 8.74, 12.5], [-1.74, 4.51, 12.58], [-5.45, 15.55, 12.59], [0.74, 10.62, 12.72], [-4.64, 6.56, 12.82], [-1.55, 10.94, 12.82], [-3.83, 11.25, 12.91], [-6.93, 6.32, 13.04], [-7.54, 8.61, 13.05], [-3.95, 4.38, 13.14], [-1.35, 0.96, 14.47], [-0.86, 12.3, 14.54], [-3.95, 13.94, 14.56], [-2.08, 9.63, 14.64], [-4.83, 16.13, 14.71], [1.35, 11.76, 14.71], [-8.79, 7.81, 14.78], [-4.1, 7.49, 14.86], [2.6, 9.86, 14.88], [-7.93, 5.61, 14.95], [-3.83, 4.3, 16.29], [-1.74, 11.07, 16.37], [-1.01, 2.14, 16.38], [-6.68, 6.7, 16.51], [1.55, 8.75, 16.6], [-4.64, 13.13, 16.6], [0.49, 10.8, 16.7], [-5.18, 15.36, 16.83], [-4.45, 6.43, 16.84], [-2.35, 13.2, 16.92], [-4.45, 3.14, 18.26], [-8.79, 7.64, 18.33], [-2.08, 10.02, 18.35], [2.6, 9.69, 18.43], [-1.35, 1.37, 18.5], [-7.54, 5.74, 18.5], [-4.1, 7.87, 18.57], [-2.24, 3.56, 18.65], [-5.33, 5.2, 18.67], [-11.02, 7.79, 18.74], [-2.23, 13.11, 20.04], [1.36, 8.89, 20.09], [0.76, 11.15, 20.13], [-2.35, 6.26, 20.29], [-1.53, 10.93, 20.28], [-4.64, 6.57, 20.32], [-6.94, 6.89, 20.49], [-0.71, 1.97, 20.68], [-4.42, 12.95, 20.54], [-0.86, 8.78, 20.61], [-1.32, 14.03, 21.98], [-4.0, 7.9, 22.08], [2.37, 9.66, 22.06], [-5.15, 5.26, 22.11], [1.42, 11.84, 22.16], [-4.88, 16.03, 22.2], [-2.53, 3.5, 22.32], [-0.96, 11.88, 22.28], [-3.54, 14.18, 22.36], [-1.69, 1.33, 22.59], [-10.1, 8.64, 23.53], [-4.79, 6.69, 23.84], [-7.13, 6.23, 24.02], [-3.62, 10.72, 24.06], [-1.53, 4.59, 23.98], [1.51, 8.78, 23.89], [-2.5, 6.68, 24.18], [1.01, 11.18, 24.25], [-1.33, 10.74, 24.06], [3.81, 8.93, 24.71], [-4.0, 9.72, 36.05], [-4.28, 8.13, 33.77], [-4.0, 9.72, 31.36], [-4.28, 8.16, 28.89], [-3.9, 10.04, 26.12], [-6.53, 8.53, 36.05], [-6.81, 6.94, 33.77], [-6.53, 8.53, 31.36], [-6.77, 6.97, 28.92], [-6.25, 8.64, 26.4], [-2.03, 7.73, 36.05], [-2.31, 6.14, 33.77], [-2.03, 7.73, 31.36], [-2.35, 6.13, 28.99], [-2.18, 7.43, 26.12], [-4.56, 6.54, 36.05], [-4.84, 4.95, 33.77], [-4.56, 6.54, 31.36], [-4.84, 4.9, 29.0], [-4.63, 6.38, 26.87], [-7.09, 5.35, 36.05], [-1.19, 12.51, 33.77], [-7.09, 5.35, 31.36], [-1.18, 12.56, 28.98], [-7.18, 5.53, 26.0], [-3.44, 12.9, 36.05], [-3.72, 11.31, 33.77], [-3.43, 12.91, 31.36], [-3.71, 11.34, 29.0], [-3.4, 13.08, 26.81], [-0.06, 5.74, 36.05], [-0.34, 4.15, 33.77], [-0.06, 5.75, 31.36], [-0.38, 4.09, 29.01], [-0.15, 5.61, 26.8], [-2.59, 4.55, 36.05], [-2.87, 2.96, 33.77], [-2.59, 4.55, 31.36], [-2.89, 2.87, 28.95], [-2.68, 4.38, 26.83], [1.06, 12.11, 36.05], [0.78, 10.52, 33.77], [1.07, 12.11, 31.36], [0.78, 10.49, 28.95], [1.03, 11.95, 26.14], [-1.47, 10.91, 36.05], [-1.75, 9.32, 33.77], [-1.46, 10.92, 31.36], [-1.78, 9.3, 28.96], [-1.47, 11.01, 26.92], [1.91, 3.75, 36.05], [-10.75, 10.92, 33.77], [1.91, 3.76, 31.36], [-10.74, 10.89, 28.97], [1.89, 3.76, 26.81], [-0.62, 2.56, 36.05], [-0.9, 0.97, 33.77], [-0.62, 2.56, 31.36], [-0.93, 0.93, 28.92], [-0.58, 2.53, 26.3], [3.03, 10.12, 36.05], [2.75, 8.53, 33.77], [3.04, 10.12, 31.36], [2.72, 8.49, 28.87], [3.04, 10.03, 26.44], [0.5, 8.93, 36.05], [0.22, 7.34, 33.77], [0.5, 8.93, 31.36], [0.19, 7.3, 28.96], [0.39, 8.78, 26.81], [-8.5, 10.52, 36.05], [-8.78, 8.93, 33.77], [-8.5, 10.52, 31.36], [-8.69, 8.97, 28.95], [-8.34, 10.62, 26.3], [-11.03, 9.32, 36.05], [-5.12, 16.48, 33.77], [-11.03, 9.33, 31.36], [-5.15, 16.5, 28.97], [-11.01, 9.25, 26.84], [5.0, 8.13, 36.05], [-7.65, 15.29, 33.77], [5.0, 8.13, 31.36], [-7.7, 15.3, 28.92], [4.89, 8.15, 26.56], [2.47, 6.94, 36.05], [2.19, 5.35, 33.77], [2.47, 6.94, 31.36], [2.18, 5.33, 28.99], [2.3, 6.7, 26.23], [-9.06, 7.33, 36.05], [-3.15, 14.5, 33.77], [-9.06, 7.34, 31.36], [-3.14, 14.58, 28.96], [-8.96, 7.48, 26.75], [-5.41, 14.89, 36.05], [-5.68, 13.3, 33.77], [-5.4, 14.89, 31.36], [-5.68, 13.38, 28.99], [-5.51, 15.0, 26.21], [-7.94, 13.7, 36.05], [-8.22, 12.11, 33.77], [-7.93, 13.7, 31.36], [-8.19, 12.11, 29.0], [-7.96, 13.69, 26.76], [-5.97, 11.71, 36.05], [-6.25, 10.12, 33.77], [-5.96, 11.71, 31.36], [-6.19, 10.15, 28.92], [-5.89, 11.85, 26.81]], "relaxed_positions_A": [[1.77, 5.19, 7.22], [5.5, 8.12, 7.19], [-7.15, 9.62, 7.15], [-8.4, 13.95, 7.27], [-7.93, 11.72, 7.41], [-1.78, 7.34, 7.42], [-5.81, 12.05, 7.55], [2.1, 3.13, 7.49], [-0.42, 5.6, 7.38], [-4.99, 9.95, 7.57], [-0.76, 8.65, 8.75], [4.45, 6.7, 8.77], [2.08, 6.52, 8.89], [-0.49, 2.3, 9.04], [-1.51, 4.33, 9.0], [-7.76, 8.74, 9.07], [-5.69, 15.15, 9.17], [-8.32, 10.93, 9.41], [-10.67, 10.77, 9.35], [-5.51, 8.86, 9.41], [-1.33, 7.49, 10.77], [-5.69, 12.04, 10.81], [-8.27, 14.42, 10.79], [-0.48, 5.33, 10.9], [1.74, 5.74, 10.99], [-4.46, 10.14, 10.98], [2.07, 3.52, 11.05], [0.83, 7.92, 11.13], [-11.51, 9.54, 11.15], [-7.92, 12.19, 11.21], [3.95, 8.74, 12.5], [-4.83, 13.26, 12.58], [-2.35, 6.8, 12.59], [-8.54, 10.62, 12.72], [-7.73, 15.31, 12.82], [1.55, 2.19, 12.82], [-0.74, 2.5, 12.91], [2.35, 6.32, 13.04], [1.74, 8.61, 13.05], [-7.04, 13.13, 13.14], [-4.45, 9.71, 14.47], [2.24, 3.55, 14.54], [-0.86, 5.19, 14.56], [-11.36, 9.63, 14.64], [-1.74, 7.38, 14.71], [-7.93, 11.76, 14.71], [0.49, 7.81, 14.78], [5.18, 7.49, 14.86], [-6.68, 9.86, 14.88], [1.35, 5.61, 14.95], [-6.93, 13.05, 16.29], [1.35, 2.32, 16.37], [-4.1, 10.89, 16.38], [2.6, 6.7, 16.51], [-7.73, 8.75, 16.6], [-1.55, 4.38, 16.6], [-8.79, 10.8, 16.7], [-2.08, 6.61, 16.83], [-7.54, 15.18, 16.84], [0.74, 4.45, 16.92], [-7.54, 11.89, 18.26], [0.49, 7.64, 18.33], [-11.36, 10.02, 18.35], [-6.68, 9.69, 18.43], [-4.45, 10.12, 18.5], [1.74, 5.74, 18.5], [5.18, 7.87, 18.57], [-5.33, 12.31, 18.65], [-8.43, 13.95, 18.67], [-1.74, 7.79, 18.74], [0.89, 4.38, 20.12], [-7.96, 8.89, 20.14], [-8.52, 11.18, 20.21], [-5.49, 14.96, 20.29], [-10.81, 10.93, 20.4], [4.62, 6.57, 20.39], [2.35, 6.88, 20.54], [-3.84, 10.66, 20.66], [-1.31, 4.25, 20.62], [-10.18, 8.72, 20.65], [1.78, 5.38, 22.17], [5.28, 7.94, 22.23], [-7.1, 9.52, 22.13], [-8.24, 13.99, 22.22], [-7.92, 11.72, 22.39], [-1.73, 7.47, 22.25], [-5.66, 12.11, 22.4], [2.11, 3.15, 22.43], [-0.46, 5.58, 22.44], [-4.93, 9.87, 22.58], [-0.58, 8.93, 23.4], [4.52, 6.67, 23.94], [2.23, 6.68, 24.12], [-0.54, 2.5, 24.33], [-4.48, 12.98, 24.08], [-7.97, 8.42, 23.95], [-5.61, 14.96, 24.29], [-8.35, 10.68, 24.4], [-10.69, 10.68, 24.2], [-5.72, 8.67, 24.49], [-1.32, 13.94, 7.22], [-3.78, 8.12, 7.19], [2.13, 9.62, 7.15], [-5.31, 5.2, 7.27], [1.35, 11.72, 7.41], [-4.88, 16.09, 7.42], [-2.71, 3.3, 7.55], [-1.0, 11.88, 7.49], [-3.51, 14.35, 7.38], [4.29, 9.95, 7.57], [-10.04, 8.65, 8.75], [-4.83, 6.7, 8.77], [-7.2, 6.52, 8.89], [-3.58, 11.05, 9.04], [-4.6, 13.08, 9.0], [1.52, 8.74, 9.07], [-2.59, 6.4, 9.17], [0.96, 10.93, 9.41], [-1.39, 10.77, 9.35], [3.77, 8.86, 9.41], [-4.43, 16.24, 10.77], [-2.6, 3.29, 10.81], [-5.17, 5.67, 10.79], [-3.57, 14.08, 10.9], [-7.54, 5.74, 10.99], [-1.36, 1.39, 10.98], [-1.02, 12.27, 11.05], [-8.45, 7.92, 11.13], [-2.23, 9.54, 11.15], [-4.82, 3.44, 11.21], [-5.33, 8.74, 12.5], [-1.74, 4.51, 12.58], [-5.45, 15.55, 12.59], [0.74, 10.62, 12.72], [-4.64, 6.56, 12.82], [-1.55, 10.94, 12.82], [-3.83, 11.25, 12.91], [-6.93, 6.32, 13.04], [-7.54, 8.61, 13.05], [-3.95, 4.38, 13.14], [-1.35, 0.96, 14.47], [-0.86, 12.3, 14.54], [-3.95, 13.94, 14.56], [-2.08, 9.63, 14.64], [-4.83, 16.13, 14.71], [1.35, 11.76, 14.71], [-8.79, 7.81, 14.78], [-4.1, 7.49, 14.86], [2.6, 9.86, 14.88], [-7.93, 5.61, 14.95], [-3.83, 4.3, 16.29], [-1.74, 11.07, 16.37], [-1.01, 2.14, 16.38], [-6.68, 6.7, 16.51], [1.55, 8.75, 16.6], [-4.64, 13.13, 16.6], [0.49, 10.8, 16.7], [-5.18, 15.36, 16.83], [-4.45, 6.43, 16.84], [-2.35, 13.2, 16.92], [-4.45, 3.14, 18.26], [-8.79, 7.64, 18.33], [-2.08, 10.02, 18.35], [2.6, 9.69, 18.43], [-1.35, 1.37, 18.5], [-7.54, 5.74, 18.5], [-4.1, 7.87, 18.57], [-2.24, 3.56, 18.65], [-5.33, 5.2, 18.67], [-11.02, 7.79, 18.74], [-2.25, 13.11, 20.05], [1.37, 8.9, 20.17], [0.76, 11.17, 20.17], [-2.35, 6.25, 20.3], [-1.54, 10.93, 20.35], [-4.64, 6.58, 20.38], [-6.93, 6.89, 20.5], [-0.73, 1.95, 20.7], [-4.44, 12.94, 20.61], [-0.85, 8.76, 20.61], [-1.31, 14.06, 22.04], [-3.98, 7.9, 22.15], [2.37, 9.65, 22.15], [-5.14, 5.28, 22.18], [1.42, 11.84, 22.25], [-4.89, 16.04, 22.28], [-2.52, 3.5, 22.41], [-0.99, 11.9, 22.34], [-3.54, 14.19, 22.43], [-1.68, 1.31, 22.71], [-10.1, 8.76, 23.46], [-4.78, 6.68, 23.98], [-7.11, 6.16, 24.14], [-3.65, 10.72, 24.22], [-1.51, 4.6, 24.12], [1.49, 8.81, 24.05], [-2.46, 6.75, 24.32], [0.98, 11.24, 24.34], [-1.36, 10.77, 24.17], [3.84, 8.88, 24.86], [-4.0, 9.71, 36.22], [-4.28, 8.12, 33.94], [-3.99, 9.71, 31.53], [-4.29, 8.15, 29.08], [-3.91, 10.14, 26.31], [-6.53, 8.52, 36.22], [-6.81, 6.93, 33.94], [-6.52, 8.52, 31.53], [-6.75, 6.96, 29.08], [-6.18, 8.63, 26.56], [-2.03, 7.72, 36.22], [-2.31, 6.13, 33.94], [-2.03, 7.73, 31.53], [-2.36, 6.13, 29.15], [-2.19, 7.34, 26.3], [-4.56, 6.53, 36.22], [-4.84, 4.94, 33.94], [-4.56, 6.53, 31.53], [-4.82, 4.89, 29.17], [-4.63, 6.29, 27.02], [-7.09, 5.34, 36.22], [-1.18, 12.5, 33.94], [-7.09, 5.34, 31.53], [-1.2, 12.56, 29.17], [-7.18, 5.59, 26.15], [-3.44, 12.89, 36.22], [-3.71, 11.3, 33.94], [-3.43, 12.9, 31.53], [-3.71, 11.34, 29.17], [-3.37, 13.12, 26.97], [-0.06, 5.73, 36.22], [-0.34, 4.15, 33.94], [-0.06, 5.74, 31.53], [-0.38, 4.06, 29.18], [-0.15, 5.53, 26.96], [-2.59, 4.54, 36.22], [-2.87, 2.95, 33.94], [-2.59, 4.54, 31.53], [-2.89, 2.85, 29.15], [-2.71, 4.29, 26.97], [1.06, 12.1, 36.22], [0.79, 10.51, 33.94], [1.07, 12.1, 31.53], [0.78, 10.47, 29.12], [1.04, 11.84, 26.27], [-1.47, 10.9, 36.22], [-1.75, 9.32, 33.94], [-1.46, 10.91, 31.53], [-1.76, 9.3, 29.14], [-1.46, 11.02, 27.07], [1.91, 3.75, 36.22], [-10.75, 10.91, 33.94], [1.91, 3.75, 31.53], [-10.74, 10.91, 29.16], [1.94, 3.77, 26.96], [-0.62, 2.55, 36.22], [-0.9, 0.96, 33.94], [-0.62, 2.56, 31.53], [-0.92, 0.92, 29.09], [-0.59, 2.48, 26.49], [3.03, 10.11, 36.22], [2.75, 8.52, 33.94], [3.04, 10.11, 31.53], [2.73, 8.45, 29.05], [3.0, 9.92, 26.65], [0.5, 8.92, 36.22], [0.22, 7.33, 33.94], [0.51, 8.92, 31.53], [0.19, 7.28, 29.15], [0.36, 8.77, 26.97], [-8.5, 10.51, 36.22], [-8.78, 8.92, 33.94], [-8.49, 10.51, 31.53], [-8.67, 9.01, 29.14], [-8.3, 10.68, 26.42], [-11.03, 9.31, 36.22], [-5.12, 16.48, 33.94], [-11.02, 9.32, 31.53], [-5.12, 16.51, 29.15], [-10.97, 9.35, 27.01], [5.0, 8.12, 36.22], [-7.65, 15.28, 33.94], [5.01, 8.12, 31.53], [-7.67, 15.29, 29.13], [4.95, 8.17, 26.69], [2.47, 6.93, 36.22], [2.19, 5.34, 33.94], [2.47, 6.93, 31.53], [2.19, 5.34, 29.17], [2.29, 6.68, 26.38], [-9.06, 7.33, 36.22], [-3.15, 14.49, 33.94], [-9.06, 7.33, 31.53], [-3.12, 14.58, 29.15], [-8.91, 7.59, 26.95], [-5.4, 14.88, 36.22], [-5.68, 13.29, 33.94], [-5.4, 14.89, 31.53], [-5.68, 13.4, 29.14], [-5.45, 15.1, 26.37], [-7.93, 13.69, 36.22], [-8.21, 12.1, 33.94], [-7.93, 13.69, 31.53], [-8.17, 12.11, 29.16], [-7.92, 13.79, 26.89], [-5.97, 11.7, 36.22], [-6.25, 10.11, 33.94], [-5.96, 11.7, 31.53], [-6.17, 10.17, 29.11], [-5.9, 11.93, 26.93]], "largest_force_eV_per_A": 0.074}, "run_times": ["structure search with the learned potential PET-MAD and D3 (310 atoms): 628 s on 16 vCPUs (AMD EPYC).", "r²SCAN+rVV10 potentials and edges of a bulk crystal in our DFT code (40 atoms): 15 s on 16 vCPUs (AMD EPYC).", "HSE06 band edges of a bulk crystal in our DFT code (40 atoms): 206 s on 60 vCPUs (AMD EPYC).", "r²SCAN+rVV10 relaxation of a slab in our DFT code, 5 runs (310 atoms): 3,957 to 9,175 s each on 60 vCPUs (AMD EPYC, Intel Xeon).", "r²SCAN+rVV10 single point of a slab in our DFT code, 2 runs (310 atoms): 2,054 to 2,369 s each on 60 vCPUs (AMD EPYC).", "r²SCAN+rVV10 relaxation of a slab in our DFT code, 2 runs (200 atoms): 2,006 to 2,207 s each on 16 vCPUs (AMD EPYC).", "r²SCAN+rVV10 single point of a slab in our DFT code, 2 runs (200 atoms): 872 to 1,593 s each on 16 vCPUs (AMD EPYC, Intel Xeon).", "r²SCAN+rVV10 relaxation of a slab in our DFT code (110 atoms): 73 s on 16 vCPUs (Intel Xeon).", "r²SCAN+rVV10 single point of a slab in our DFT code (110 atoms): 45 s on 16 vCPUs (AMD EPYC)."]}